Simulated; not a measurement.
{"series": "Nb clusters on Ir(111)", "what_changes": "the number of atoms", "about": "These values are gathered from the members' own records, and the series may have further members that aren't given here. A pair of members is compared in the methods that have both. The methods disagree on it if two put it in opposite orders, each by more than any stated margin, and it's otherwise too close to tell if one is within that margin. Signs are counted likewise. A percentage is null where the mean size is within the margin. Agreement between methods doesn't show that they're right.", "quantities": [{"quantity": "binding of the last atom, against a lone adatom, in eV", "methods_and_checks": ["Slab DFT in our DFT code, on the lowest flat and heaped clusters that a search with learned potentials and DFT found. Each semilocal method relaxed those, and any hybrid's or VASP's values are single points. A positive binding is a gain. One that breaks or much stretches a bond of the slab counts as reacted, and is used only where no other was found, or where most clusters react. A cluster is heaped if an atom sits on top of others, or stands over 1.2 Å above one and clearly further from the slab, so an upright one counts. Any other is called flat, and can be tilted, puckered or even three-dimensional. Either may be a saddle. This method missed our own marks against measurements. In r²SCAN+rVV10, dimers' binding on metals had a median error of 47% (0.09 eV; always guessing the measured median gives 34%), too strong in 6 of 14, with the right sign in 10 of 11 changes over 0.1 eV. Lone atoms' binding, nearly all on metals, had a median error of 26% (0.53 eV; always guessing the measured median gives 15%), too strong in 21 of 26, with the right sign in 48 of 62 changes over 0.1 eV. Whether the flat cluster of six is the lower gave the observed wetting in 50 of 59 pairs, and wrongly said 'wets' in 9 and 'does not wet' in 0, while guessing that metals alone are wetted gets 50. No nitride, silica or passivated face was among these. The search can miss a form's lowest cluster, and the slab, its mesh or a sheet's cell can be too small. A search of twice the effort from another seed, on 25 random pairs whose surface mostly stays intact, ended over 0.1 eV lower for 8 of 129 structures and as much higher for 1 (by at most 1.2 eV, or 11% of that one's binding against free atoms). It found 6 forms that the first hadn't, and missed 3. With a denser mesh (and a metal one layer thicker) or a wider sheet, the binding per atom of 12 clusters of four against free atoms moved by at most 0.09 eV (2%). Heaped less flat moved by at most 0.11 eV (10% of its mean size), but for one case whose new search missed the lowest heap, by 2.0 eV."], "members": [{"member": "2 atoms", "note": "Its own record lists doubts.", "r²SCAN+rVV10": -0.53, "RPBE": -0.5, "PBEsol": -0.49}, {"member": "3 atoms", "note": "Its own record lists doubts.", "r²SCAN+rVV10": -0.53, "RPBE": -0.49, "PBEsol": -0.4}, {"member": "4 atoms", "note": "Its own record lists doubts.", "r²SCAN+rVV10": -0.38, "RPBE": -0.41, "PBEsol": -0.3}, {"member": "5 atoms", "note": "Its own record lists doubts.", "r²SCAN+rVV10": -0.28, "RPBE": -0.25, "PBEsol": -0.15}, {"member": "6 atoms", "note": "Its own record lists doubts.", "r²SCAN+rVV10": -0.23, "RPBE": -0.3, "PBEsol": -0.22}], "agreement": {"margin": 0.05, "all methods": {"on_each_member's_sign": {"agree": 5, "disagree": 0}, "on_each_pair's_order": {"agree": 8, "disagree": 0, "too_close_to_tell": 2}}, "RPBE against r²SCAN+rVV10": {"on_each_member's_sign": {"agree": 5, "disagree": 0}, "on_each_pair's_order": {"agree": 8, "disagree": 0, "too_close_to_tell": 2}, "mean_difference": 0.0, "mean_absolute_difference_as_percent_of_the_mean_size": 10.3, "mean_absolute_difference_in_changes_between_members_as_percent_of_their_mean_size": 32.9}, "PBEsol against r²SCAN+rVV10": {"on_each_member's_sign": {"agree": 5, "disagree": 0}, "on_each_pair's_order": {"agree": 8, "disagree": 0, "too_close_to_tell": 2}, "mean_difference": 0.078, "mean_absolute_difference_as_percent_of_the_mean_size": 20.0, "mean_absolute_difference_in_changes_between_members_as_percent_of_their_mean_size": 38.8}}}, {"quantity": "energy per atom over the bulk metal, in eV", "methods_and_checks": ["Slab DFT in our DFT code, on the lowest flat and heaped clusters that a search with learned potentials and DFT found. Each semilocal method relaxed those, and any hybrid's or VASP's values are single points. A positive binding is a gain. One that breaks or much stretches a bond of the slab counts as reacted, and is used only where no other was found, or where most clusters react. A cluster is heaped if an atom sits on top of others, or stands over 1.2 Å above one and clearly further from the slab, so an upright one counts. Any other is called flat, and can be tilted, puckered or even three-dimensional. Either may be a saddle. This method missed our own marks against measurements. In r²SCAN+rVV10, dimers' binding on metals had a median error of 47% (0.09 eV; always guessing the measured median gives 34%), too strong in 6 of 14, with the right sign in 10 of 11 changes over 0.1 eV. Lone atoms' binding, nearly all on metals, had a median error of 26% (0.53 eV; always guessing the measured median gives 15%), too strong in 21 of 26, with the right sign in 48 of 62 changes over 0.1 eV. Whether the flat cluster of six is the lower gave the observed wetting in 50 of 59 pairs, and wrongly said 'wets' in 9 and 'does not wet' in 0, while guessing that metals alone are wetted gets 50. No nitride, silica or passivated face was among these. The search can miss a form's lowest cluster, and the slab, its mesh or a sheet's cell can be too small. A search of twice the effort from another seed, on 25 random pairs whose surface mostly stays intact, ended over 0.1 eV lower for 8 of 129 structures and as much higher for 1 (by at most 1.2 eV, or 11% of that one's binding against free atoms). It found 6 forms that the first hadn't, and missed 3. With a denser mesh (and a metal one layer thicker) or a wider sheet, the binding per atom of 12 clusters of four against free atoms moved by at most 0.09 eV (2%). Heaped less flat moved by at most 0.11 eV (10% of its mean size), but for one case whose new search missed the lowest heap, by 2.0 eV."], "members": [{"member": "2 atoms", "note": "Its own record lists doubts.", "r²SCAN+rVV10": -0.06, "RPBE": 0.06, "PBEsol": 0.16}, {"member": "3 atoms", "note": "Its own record lists doubts.", "r²SCAN+rVV10": 0.03, "RPBE": 0.14, "PBEsol": 0.22}, {"member": "4 atoms", "note": "Its own record lists doubts.", "r²SCAN+rVV10": 0.04, "RPBE": 0.16, "PBEsol": 0.22}, {"member": "5 atoms", "note": "Its own record lists doubts.", "r²SCAN+rVV10": 0.02, "RPBE": 0.14, "PBEsol": 0.19}, {"member": "6 atoms", "note": "Its own record lists doubts.", "r²SCAN+rVV10": 0.0, "RPBE": 0.13, "PBEsol": 0.18}], "agreement": {"margin": 0.04, "all methods": {"on_each_member's_sign": {"agree": 0, "disagree": 1, "too_close_to_tell": 4}, "on_each_pair's_order": {"agree": 2, "disagree": 0, "too_close_to_tell": 8}}, "RPBE against r²SCAN+rVV10": {"on_each_member's_sign": {"agree": 0, "disagree": 1, "too_close_to_tell": 4}, "on_each_pair's_order": {"agree": 4, "disagree": 0, "too_close_to_tell": 6}, "mean_difference": 0.12, "mean_absolute_difference_as_percent_of_the_mean_size": null, "mean_absolute_difference_in_changes_between_members_as_percent_of_their_mean_size": 17.4}, "PBEsol against r²SCAN+rVV10": {"on_each_member's_sign": {"agree": 0, "disagree": 1, "too_close_to_tell": 4}, "on_each_pair's_order": {"agree": 2, "disagree": 0, "too_close_to_tell": 8}, "mean_difference": 0.188, "mean_absolute_difference_as_percent_of_the_mean_size": null, "mean_absolute_difference_in_changes_between_members_as_percent_of_their_mean_size": 47.8}}}, {"quantity": "heaped less flat, for the whole cluster (positive if flat is lower), in eV", "methods_and_checks": ["Slab DFT in our DFT code, on the lowest flat and heaped clusters that a search with learned potentials and DFT found. Each semilocal method relaxed those, and any hybrid's or VASP's values are single points. A positive binding is a gain. One that breaks or much stretches a bond of the slab counts as reacted, and is used only where no other was found, or where most clusters react. A cluster is heaped if an atom sits on top of others, or stands over 1.2 Å above one and clearly further from the slab, so an upright one counts. Any other is called flat, and can be tilted, puckered or even three-dimensional. Either may be a saddle. This method missed our own marks against measurements. In r²SCAN+rVV10, dimers' binding on metals had a median error of 47% (0.09 eV; always guessing the measured median gives 34%), too strong in 6 of 14, with the right sign in 10 of 11 changes over 0.1 eV. Lone atoms' binding, nearly all on metals, had a median error of 26% (0.53 eV; always guessing the measured median gives 15%), too strong in 21 of 26, with the right sign in 48 of 62 changes over 0.1 eV. Whether the flat cluster of six is the lower gave the observed wetting in 50 of 59 pairs, and wrongly said 'wets' in 9 and 'does not wet' in 0, while guessing that metals alone are wetted gets 50. No nitride, silica or passivated face was among these. The search can miss a form's lowest cluster, and the slab, its mesh or a sheet's cell can be too small. A search of twice the effort from another seed, on 25 random pairs whose surface mostly stays intact, ended over 0.1 eV lower for 8 of 129 structures and as much higher for 1 (by at most 1.2 eV, or 11% of that one's binding against free atoms). It found 6 forms that the first hadn't, and missed 3. With a denser mesh (and a metal one layer thicker) or a wider sheet, the binding per atom of 12 clusters of four against free atoms moved by at most 0.09 eV (2%). Heaped less flat moved by at most 0.11 eV (10% of its mean size), but for one case whose new search missed the lowest heap, by 2.0 eV."], "members": [{"member": "4 atoms", "note": "Its own record lists doubts.", "r²SCAN+rVV10": 1.44, "RPBE": 1.09, "PBEsol": 1.3}, {"member": "5 atoms", "note": "Its own record lists doubts.", "r²SCAN+rVV10": 1.25, "RPBE": 0.91, "PBEsol": 1.08}, {"member": "6 atoms", "note": "Its own record lists doubts.", "r²SCAN+rVV10": 1.42, "RPBE": 0.99, "PBEsol": 1.09}], "agreement": {"margin": 0.05, "all methods": {"on_each_member's_sign": {"agree": 3, "disagree": 0}, "on_each_pair's_order": {"agree": 1, "disagree": 0, "too_close_to_tell": 2}}, "RPBE against r²SCAN+rVV10": {"on_each_member's_sign": {"agree": 3, "disagree": 0}, "on_each_pair's_order": {"agree": 2, "disagree": 0, "too_close_to_tell": 1}, "mean_difference": -0.373, "mean_absolute_difference_as_percent_of_the_mean_size": 27.3, "mean_absolute_difference_in_changes_between_members_as_percent_of_their_mean_size": 47.4}, "PBEsol against r²SCAN+rVV10": {"on_each_member's_sign": {"agree": 3, "disagree": 0}, "on_each_pair's_order": {"agree": 1, "disagree": 0, "too_close_to_tell": 2}, "mean_difference": -0.213, "mean_absolute_difference_as_percent_of_the_mean_size": 15.6, "mean_absolute_difference_in_changes_between_members_as_percent_of_their_mean_size": 100.0}}}]}